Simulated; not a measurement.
{"material": "P-4m2 Si₃Ge(110) [diamond structure (100)] on Pbca PdS₂(001)", "family": "junctions of semiconductors and insulators", "design": {"substrate": "PdS2", "film": "Si3Ge", "fit": 1}, "method": "One abrupt interface between two stoichiometric slabs in vacuum, at 0 K, with the film strained to the substrate. Indices are on the axes of each space group's standard setting. Each crystal was relaxed beforehand in r²SCAN+rVV10 in VASP. The learned potential PET-MAD ranked its faces and endings, and with D3 chose the arrangement, and but for magnetic metals and some other magnets set the film's thinning and inner displacements and each slab's far face, which DFT holds as they are. r²SCAN+rVV10 in our DFT code (PAW, 480 eV, dipole correction) relaxed up to 6 Å on each side of the interface, and the same atoms of each slab alone, for up to three pairs of endings. The values are those of the pair with the highest work of separation less the cost of its two cuts, which is the potential's less what the bare slabs gain in DFT. Band edges are those of the unstrained bulk crystals in HSE06, plus any spin–orbit shift from r²SCAN in VASP, lined up by the atoms' potentials in each slab's middle, and followed to the interface along any field there.", "check_against_measurements": {"summary": "The valence offsets were compared with published measurements on 103 pairs, whatever face was measured, and the conduction offsets on 40, many of them derived from measured gaps. They were 0.91 and 0.93 eV off (root mean square). Half of the valence offsets were within 0.38 eV, but 19 missed by over 1 eV, and the worst by 3.9 eV. Sorted afterwards, those with a face that is said to be made neutral by a partly filled plane, or with a warning of a field, did no better than predicting no change, and those with a gap of over 6 eV were about 1.2 eV off. The work and the dipole are unchecked. About a fifth of the library was added after this comparison: most of its magnets, ordered alloys and semimetals, every crystal of over 24 atoms, and those with Pr, Nd or a noble gas.", "properties": {"valence offset": {"bar": "missed, with a mean error in a change of 0.92 eV, against a bar of 0.35 and 1.76 for predicting no change", "least_change_taken_as_resolved": "0.95 eV"}, "conduction offset": {"bar": "missed, with a mean error in a change of 0.70 eV, against a bar of 0.35 and 1.42 for predicting no change", "least_change_taken_as_resolved": "0.95 eV"}}}, "warnings": ["Under this face, Si₃Ge's ordered cell has planes with unlike shares of Si and Ge, where a random alloy's are alike. So its bare levels and the values belong to this ordering and ending, and needn't be the alloy's.", "Si₃Ge is a small ordered cell, which stands for a crystal whose mixed atoms are usually disordered. Its gap and band edges may differ from a random one's by a few tenths of an eV.", "Nothing tests how far the two crystals would react in time, or whether this interface could be grown. Other faces, endings or oxygen contents can give very different values."], "caution": "Some of these results are doubtful; see the notes after them.", "substrate": {"formula": "PdS2", "space_group": "Pbca", "lattice_lengths_A": [5.48, 5.559, 7.543], "face": "(001)", "cells_in_the_ending": 1, "outer_planes_before_relaxing": "S₂, Pd₂ at 0.6 Å, S₂ at 1.2 Å", "on_the_relaxed_bare_face": "each element's outermost atom lies at a depth of 0.0 Å for S and 0.7 Å for Pd", "hse06_gap_eV": 0.91, "r2scan_rvv10_gap_without_spin_orbit_coupling_eV": 0.12, "spin_orbit_coupling_included": true, "bare_ionisation_energy_eV": 5.35, "bare_electron_affinity_eV": 4.44}, "film": {"formula": "Si3Ge", "space_group": "P-4m2", "lattice_lengths_A": [3.868, 3.868, 5.496], "face": "(110)", "cells_in_the_ending": 1, "outer_planes_before_relaxing": "Si, SiGe at 1.4 Å, Si₂ at 2.7 Å (the cut goes through a plane of Si₂, and leaves it partly filled, with Si)", "on_the_relaxed_bare_face": "each element's outermost atom lies at a depth of 0.0 Å for Si and 1.4 Å for Ge", "note": "The lattice lengths are the unstrained crystal's, and the bare levels the strained film's.", "hse06_gap_eV": 0.82, "r2scan_rvv10_gap_without_spin_orbit_coupling_eV": 0.47, "spin_orbit_coupling_included": true, "bare_ionisation_energy_eV": 4.97, "bare_electron_affinity_eV": 4.14}, "fit": "1 cell of Si₃Ge(110) on 1 of PdS₂(001), with [1-10] along [100], in 30.5 Å² and 76 atoms; the film is strained by +1.1% and +0.2% in the plane and −0.5% along its normal", "values": {"valence_offset_eV": -0.16, "conduction_offset_eV": -0.24, "work_of_separation_J_per_m2": 1.54, "shortest_distance_across_A": 2.17, "interface_dipole_eV": -0.54, "alignment": "staggered (type II), with the lower conduction edge in Si₃Ge and the higher valence edge in PdS₂"}, "standard_errors": {"valence_offset_eV": 0.2, "conduction_offset_eV": 0.2, "interface_dipole_eV": 0.2}, "definitions": {"valence_offset_eV": "The film's valence edge less the substrate's.", "conduction_offset_eV": "The film's conduction edge less the substrate's.", "work_of_separation_J_per_m2": "The energy to part the interface into two relaxed slabs, with the film still strained.", "shortest_distance_across_A": "The shortest distance between an atom of the substrate and one of the film.", "interface_dipole_eV": "How far joining raises the film's levels against the substrate's, from where a common vacuum level puts them.", "standard_errors": "Rough allowances for tied endings, a field in a slab, charge in r²SCAN's bands or a semimetal's gap on the k-mesh. They aren't statistical, and leave out the method's own error."}, "search": ["the learned potential PET-MAD, with D3's dispersion, relaxed 32 placings, and has a work of separation of 1.51 J/m² for this one", "PdS₂ ends, before relaxing and in one cell of its face, in S₂, Pd₂ at 0.6 Å, S₂ at 1.2 Å", "Si₃Ge ends, before relaxing and in one cell of its face, in Si, SiGe at 1.4 Å, Si₂ at 2.7 Å (the cut goes through a plane of Si₂, and leaves it partly filled, with Si)", "Si₃Ge's indices are on its ordered cell's axes, and its (110) is the (100) face of its parent diamond structure", "the far face of Si₃Ge, away from the interface, is capped with hydrogen, which the count of atoms includes"], "other_endings": [], "bonding": "shortest distance across 2.17 Å (Si–S, the film's atom first); contacts within 1.17 times their covalent radii and 0.7 Å of both atoms' shortest: Si–S 9.8 per nm² at 2.17–2.20 Å, Si–Pd 6.6 per nm² at 2.29–2.48 Å", "structure": {"cell_A": [[5.48, 0.0, 0.0], [0.0, 5.559, 0.0], [0.0, 0.0, 60.48]], "symbols": "S S Pd Pd S S S S Pd Pd S S S S Pd Pd S S S S Pd Pd S S S S Pd Pd S S S S Pd Pd S S Si Ge Si Si Si Ge Si Si Si Ge Si Si Si Ge Si Si Si Ge Si Si Si Ge Si Si Si Ge Si Si Si Ge Si Si Si Ge Si Si H H H H", "substrate_atoms": 36, "positions_from_the_learned_potential_A": [[4.91, 4.93, 6.83], [3.31, 2.15, 6.83], [2.75, 5.54, 7.48], [5.47, 2.76, 7.48], [0.58, 0.6, 8.07], [2.16, 3.38, 8.06], [3.32, 0.61, 10.58], [4.9, 3.39, 10.58], [0.0, 0.0, 11.18], [2.74, 2.78, 11.18], [2.17, 4.95, 11.8], [0.57, 2.17, 11.8], [4.91, 4.95, 14.34], [3.31, 2.17, 14.34], [2.74, 0.0, 14.95], [0.0, 2.78, 14.95], [0.57, 0.61, 15.57], [2.17, 3.39, 15.57], [3.31, 0.61, 18.11], [4.91, 3.39, 18.11], [0.0, 0.0, 18.73], [2.74, 2.78, 18.73], [2.17, 4.95, 19.34], [0.57, 2.17, 19.34], [4.91, 4.95, 21.88], [3.31, 2.17, 21.88], [2.74, 5.56, 22.49], [5.47, 2.78, 22.5], [0.58, 0.61, 23.11], [2.15, 3.39, 23.12], [3.35, 0.72, 25.22], [4.79, 3.44, 25.68], [5.36, 0.01, 26.38], [2.59, 2.8, 26.31], [1.83, 4.81, 27.63], [0.41, 2.2, 26.96], [2.66, 3.06, 52.75], [4.04, 1.73, 51.39], [1.4, 4.39, 51.34], [5.45, 3.08, 50.02], [2.75, 0.25, 50.04], [1.36, 1.66, 48.68], [4.11, 4.45, 48.66], [2.72, 3.09, 47.31], [5.47, 0.25, 47.3], [4.1, 1.67, 45.95], [1.36, 4.45, 45.95], [5.47, 3.1, 44.59], [2.73, 0.24, 44.59], [1.36, 1.67, 43.23], [4.1, 4.45, 43.23], [2.73, 3.1, 41.87], [5.47, 0.24, 41.87], [4.1, 1.67, 40.51], [1.36, 4.45, 40.51], [5.47, 3.1, 39.15], [2.73, 0.24, 39.14], [1.36, 1.67, 37.79], [4.1, 4.45, 37.79], [2.73, 3.1, 36.43], [5.47, 0.24, 36.42], [4.1, 1.67, 35.07], [1.36, 4.45, 35.07], [5.47, 3.09, 33.76], [2.73, 0.25, 33.65], [1.3, 1.73, 32.34], [4.16, 4.4, 32.34], [2.75, 3.09, 30.96], [5.46, 0.25, 30.97], [3.59, 1.16, 29.76], [1.87, 4.97, 29.85], [3.35, 0.82, 27.39], [1.78, 2.19, 53.59], [3.51, 3.88, 53.65], [4.9, 0.94, 52.37], [0.58, 5.24, 52.25]], "relaxed_positions_A": [[4.91, 4.93, 6.83], [3.31, 2.15, 6.83], [2.75, 5.54, 7.48], [5.47, 2.76, 7.48], [0.58, 0.6, 8.07], [2.16, 3.38, 8.06], [3.32, 0.61, 10.58], [4.9, 3.39, 10.58], [0.0, 0.0, 11.18], [2.74, 2.78, 11.18], [2.17, 4.95, 11.8], [0.57, 2.17, 11.8], [4.91, 4.95, 14.34], [3.31, 2.17, 14.34], [2.74, 0.0, 14.95], [0.0, 2.78, 14.95], [0.57, 0.61, 15.57], [2.17, 3.39, 15.57], [3.31, 0.61, 18.11], [4.91, 3.39, 18.11], [0.0, 0.0, 18.73], [2.74, 2.78, 18.73], [2.17, 4.95, 19.34], [0.57, 2.17, 19.34], [4.91, 4.95, 21.88], [3.31, 2.17, 21.88], [2.74, 5.55, 22.48], [5.47, 2.78, 22.52], [0.58, 0.61, 23.11], [2.15, 3.37, 23.15], [3.45, 0.34, 25.16], [4.81, 3.37, 25.65], [5.36, -0.07, 26.44], [2.55, 2.66, 25.94], [1.78, 4.89, 27.75], [0.48, 2.17, 26.89], [2.68, 3.23, 52.76], [4.06, 1.9, 51.41], [1.43, 4.56, 51.36], [5.48, 3.25, 50.04], [2.78, 0.42, 50.06], [1.38, 1.83, 48.7], [4.13, 4.62, 48.68], [2.75, 3.26, 47.33], [5.5, 0.42, 47.32], [4.13, 1.84, 45.97], [1.38, 4.62, 45.97], [5.49, 3.27, 44.61], [2.75, 0.41, 44.6], [1.39, 1.84, 43.25], [4.12, 4.62, 43.25], [2.75, 3.27, 41.89], [5.49, 0.41, 41.88], [4.13, 1.84, 40.53], [1.38, 4.62, 40.53], [5.49, 3.27, 39.16], [2.75, 0.41, 39.16], [1.39, 1.84, 37.81], [4.12, 4.62, 37.81], [2.75, 3.27, 36.44], [5.49, 0.41, 36.44], [4.13, 1.84, 35.09], [1.38, 4.62, 35.09], [5.5, 3.26, 33.77], [2.75, 0.42, 33.67], [1.34, 1.9, 32.35], [4.17, 4.56, 32.36], [2.78, 3.24, 30.95], [5.45, 0.45, 30.98], [3.62, 1.34, 29.66], [1.87, 5.16, 29.9], [3.22, 0.91, 27.25], [1.81, 2.36, 53.61], [3.54, 4.05, 53.67], [4.92, 1.11, 52.39], [0.61, 5.41, 52.27]], "largest_force_eV_per_A": 0.064}, "notes_on_the_results": {"warnings": ["Si₃Ge's bare levels, and so the dipole, are those of its partly filled plane, and may be far from a real surface's. So may the line-up, where the crystals hardly bond.", "In r²SCAN's narrower gaps the two crystals' bands overlap, so charge that passes between them may make the offsets too small.", "The joined cell has rearranged, moving an atom of Si in Si₃Ge by 1.2 Å, and another search could end elsewhere.", "The crystals have begun to react or mix, and the values include that. These atoms have lost at least half of their shortest bonds to their own crystal, and are bonded to the other: 1 S of PdS₂ (from Pd to Si) and 1 Si of Si₃Ge (from Si to S)."]}, "run_times": ["structure search with the learned potential PET-MAD and D3 (76 atoms): 298 s on 16 vCPUs (AMD EPYC).", "r²SCAN+rVV10 potentials and edges of a bulk crystal in our DFT code, 2 runs (4 to 12 atoms): 4 to 5 s each on 16 vCPUs (AMD EPYC).", "HSE06 band edges of a bulk crystal in our DFT code, 2 runs (4 to 12 atoms): 7 to 8 s each on 16 vCPUs (AMD EPYC).", "r²SCAN+rVV10 relaxation of a slab in our DFT code, 3 runs (36 to 76 atoms): 41 to 659 s each on 16 vCPUs (AMD EPYC, Intel Xeon).", "r²SCAN+rVV10 single point of a slab in our DFT code, 3 runs (36 to 76 atoms): 16 to 131 s each on 16 vCPUs (AMD EPYC, Intel Xeon)."]}